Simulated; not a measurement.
{"formula": "MgCo2In5", "space_group": "P4_2/m", "property": "orbital make-up of the electronic states", "method": {"name": "r²SCAN, with Löwdin's projections of the states", "program": "our DFT code", "known_error": "In our tests on 61 crystals, our DFT code and VASP agreed within 0.05 eV on a centre and 1 point on a share nine times in ten, but another choice of orbitals often changes a share by 10 to 60% of itself, and typically moves a centre by 0.1 eV, or by 0.3 for an early metal's d and 0.7 for a metal's p."}, "notes": ["Our DFT code projects the states on free atoms' orbitals, made orthogonal by Löwdin's method, and our own script averages over energy, so counts and shares are approximate.", "A shell's centre is the mean energy of the middle 80% of its filled states, over all its element's atoms, and its marks are the means around their 10% and 90% points. Its count includes its share of the bonds, so a formally empty shell has one too.", "Energies are from the Fermi level, and states are counted down to −12 eV, or −17 for In 5s and In 5p. A shell may have gaps between its marks, so its centre is a mean and needn't be a level. Weight in a distant band can pull a mark far out, and the centre too.", "Densities of states are of both spins, and are converged to about 5%, except beside narrow peaks and in dips. Those at the Fermi level are averaged over about 0.1 eV, so beside a steep edge they take in its tail.", "The rest of the states lies in shells that aren't named, such as most elements' outer s, or in no orbital, as between the atoms. Most metals' empty p shells aren't projected on, so their neighbours' counts and shares take in part of that weight.", "These states are calculated without spin–orbit coupling, which would split In 5p.", "The remaining notes are on the crystal's structure and ground state.", "r²SCAN can give a metal moments that are too large, or that the real one lacks, and can choose the wrong order."], "structure": {"cell": {"a": 6.846, "c": 6.865}, "sites": [["Mg", "2a", 0, 0, 0], ["Co", "4j", 0.1527, 0.3558, 0], ["In", "2b", 0.5, 0.5, 0], ["In", "8k", 0.1481, 0.665, 0.2423]], "relaxed_in": "r²SCAN", "starting_structure": "a guess, made by putting other elements into another crystal's structure, and relaxing or resizing it with learned potentials"}, "values": {"filled_shells": {"Co 3d": {"electrons_per_atom": 8.0, "centre_eV": -1.66, "lower_mark_eV": -2.9, "upper_mark_eV": -0.8}, "In 5s": {"electrons_per_atom": 1.2, "centre_eV": -5.7, "lower_mark_eV": -8.9, "upper_mark_eV": -2.4}, "In 5p": {"electrons_per_atom": 2.2, "centre_eV": -3.44, "lower_mark_eV": -7.6, "upper_mark_eV": -0.9}}, "states_at_the_fermi_level_per_eV_per_atom": 0.12, "mean_states_per_eV_per_atom_in_ranges_from_the_fermi_level": {"−1.5 to 0 eV": 0.8, "−0.3 to 0 eV": 0.14, "0 to 0.3 eV": 0.3, "0 to 1.5 eV": 0.43}, "shares_at_the_fermi_level_percent": {"In 5p": 46, "Co 3d": 41, "In 5s": 9, "the rest": 4}, "states_at_the_fermi_level_per_eV_per_atom_of_its_element": {"Co 3d": 0.19, "In 5s": 0.017, "In 5p": 0.088}}, "ground_state": {"method": "r²SCAN", "program": "our DFT code", "energy_above_hull_meV_per_atom": 0, "magnetic_order": "ferromagnetic"}, "notes_on_the_results": {"notes": ["Within 1.5 eV of the Fermi level the density of states, per eV and atom and averaged over about 0.1 eV, is highest (1.58) at −1.15 eV. It stays above half of that from −2.43 to −0.63 eV, which reaches beyond those 1.5 eV. Within 1.5 eV of the Fermi level it is lowest (0.11) at −0.05 eV."]}, "run_times": {"this_property": ["Our DFT code, r²SCAN single point with density of states (16 atoms, 5×5×5 k-mesh, 10×10×10 k-mesh for the density of states, spin-polarised): 83 s on 16 vCPUs (AMD EPYC)."]}}